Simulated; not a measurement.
{"material": "Fd-3m Si(111) on I23 Bi₁₂GeO₂₀(110)", "family": "junctions of semiconductors and insulators", "design": {"substrate": "Bi12GeO20", "film": "Si", "fit": 1}, "method": "One abrupt interface between two stoichiometric slabs in vacuum, at 0 K, with the film strained to the substrate. Indices are on the axes of each space group's standard setting. Each crystal was relaxed beforehand in r²SCAN+rVV10 in VASP. The learned potential PET-MAD ranked its faces and endings, and with D3 chose the arrangement, and but for magnetic metals and some other magnets set the film's thinning and inner displacements and each slab's far face, which DFT holds as they are. r²SCAN+rVV10 in our DFT code (PAW, 480 eV, dipole correction) relaxed up to 6 Å on each side of the interface, and the same atoms of each slab alone, for up to three pairs of endings. The values are those of the pair with the highest work of separation less the cost of its two cuts, which is the potential's less what the bare slabs gain in DFT. Band edges are those of the unstrained bulk crystals in HSE06, plus any spin–orbit shift, lined up by the atoms' potentials in each slab's middle, and followed to the interface along any field there. The spin–orbit shifts of Bi₁₂GeO₂₀ are HSE06's own, on that build. They're how far the whole zone's edges move, against the mean potential, when the coupling is turned on.", "check_against_measurements": {"summary": "The valence offsets were compared with published measurements on 103 pairs, whatever face was measured, and the conduction offsets on 40, many of them derived from measured gaps. They were 0.91 and 0.93 eV off (root mean square). Half of the valence offsets were within 0.38 eV, but 19 missed by over 1 eV, and the worst by 3.9 eV. Sorted afterwards, those with a face that is said to be made neutral by a partly filled plane, or with a warning of a field, did no better than predicting no change, and those with a gap of over 6 eV were about 1.2 eV off. The work and the dipole are unchecked. About a fifth of the library was added after this comparison: most of its magnets, ordered alloys and semimetals, every crystal of over 24 atoms, and those with Pr, Nd or a noble gas.", "properties": {"valence offset": {"bar": "missed, with a mean error in a change of 0.92 eV, against a bar of 0.35 and 1.76 for predicting no change", "least_change_taken_as_resolved": "0.95 eV"}, "conduction offset": {"bar": "missed, with a mean error in a change of 0.70 eV, against a bar of 0.35 and 1.42 for predicting no change", "least_change_taken_as_resolved": "0.95 eV"}}}, "known_limit": "Our DFT code often warns that a k-mesh, which is shifted off Γ, lacks the crystal's symmetry. For 107 bulk crystals with that warning, the HSE06 gaps were within 0.1 eV of VASP's. Its effect on the slabs is untested.", "warnings": ["Only those faces of Bi₁₂GeO₂₀ that have small cells were tried, so it may have one of lower energy.", "Nothing tests how far the two crystals would react in time, or whether this interface could be grown. Other faces, endings or oxygen contents can give very different values."], "caution": "Some of these results are doubtful; see the notes after them.", "substrate": {"formula": "Bi12GeO20", "space_group": "I23", "lattice_lengths_A": [10.113, 10.113, 10.113], "face": "(110)", "cells_in_the_ending": 1, "outer_planes_before_relaxing": "Bi, O₄ at 0.9 Å, Bi₂ at 1.3 Å, O₂ at 1.8 Å (the cut goes through a plane of Bi₂, and leaves it partly filled, with Bi)", "on_the_relaxed_bare_face": "each element's outermost atom lies at a depth of 0.0 Å for Bi, 0.3 Å for O and 3.3 Å for Ge", "hse06_gap_eV": 3.22, "r2scan_rvv10_gap_without_spin_orbit_coupling_eV": 2.82, "spin_orbit_coupling_included": true, "bare_ionisation_energy_eV": null, "bare_electron_affinity_eV": null}, "film": {"formula": "Si", "space_group": "Fd-3m", "lattice_lengths_A": [5.431, 5.431, 5.431], "face": "(111)", "cells_in_the_ending": 1, "outer_planes_before_relaxing": "Si, Si at 0.8 Å", "note": "The lattice lengths are the unstrained crystal's, and the bare levels the strained film's.", "hse06_gap_eV": 1.12, "r2scan_rvv10_gap_without_spin_orbit_coupling_eV": 0.72, "spin_orbit_coupling_included": false, "bare_ionisation_energy_eV": null, "bare_electron_affinity_eV": null}, "fit": "11 cells of Si(111) on 2 of Bi₁₂GeO₂₀(110), with [2-31] along [001], in 144.6 Å² and 385 atoms; the film is strained by +4.8% and −1.8% in the plane and −0.6% along its normal", "values": {"valence_offset_eV": 1.72, "conduction_offset_eV": -0.38, "work_of_separation_J_per_m2": null, "shortest_distance_across_A": 1.64, "interface_dipole_eV": null, "alignment": "straddling (type I), with the lower conduction edge in Si and the higher valence edge in Si"}, "standard_errors": {}, "definitions": {"valence_offset_eV": "The film's valence edge less the substrate's.", "conduction_offset_eV": "The film's conduction edge less the substrate's.", "work_of_separation_J_per_m2": "The energy to part the interface into two relaxed slabs, with the film still strained.", "shortest_distance_across_A": "The shortest distance between an atom of the substrate and one of the film.", "interface_dipole_eV": "How far joining raises the film's levels against the substrate's, from where a common vacuum level puts them."}, "search": ["the learned potential PET-MAD, with D3's dispersion, relaxed 32 placings, and has a work of separation of 1.62 J/m² for this one", "Bi₁₂GeO₂₀ ends, before relaxing and in one cell of its face, in Bi, O₄ at 0.9 Å, Bi₂ at 1.3 Å, O₂ at 1.8 Å (the cut goes through a plane of Bi₂, and leaves it partly filled, with Bi)", "Si ends, before relaxing and in one cell of its face, in Si, Si at 0.8 Å", "the far face of Si, away from the interface, is capped with hydrogen, which the count of atoms includes"], "other_endings": [], "bonding": "shortest distance across 1.64 Å (Si–O, the film's atom first); contacts within 1.17 times their covalent radii and 0.7 Å of both atoms' shortest: Si–O 3.5 per nm² at 1.64–1.67 Å, Si–Bi 2.8 per nm² at 2.73–2.76 Å", "structure": {"cell_A": [[5.839, 8.257, 0.0], [-11.677, 8.257, 0.0], [0.0, 0.0, 60.48]], "symbols": "Bi O O O O Bi Bi O O O Bi Bi Bi O Ge O O O O O Bi Bi Bi O O O Bi Bi O O O O Bi Bi O O O O Bi Bi O O O Bi Bi Bi O Ge O O O O O Bi Bi Bi O O O Bi Bi O O O O Bi Bi O O O O Bi Bi O O O Bi Bi Bi O Ge O O O O O Bi Bi Bi O O O Bi Bi O O O O Bi Bi O O O O Bi Bi O O O Bi Bi Bi O Ge O O O O O Bi Bi Bi O O O Bi Bi O O O O Bi Bi O O O O Bi Bi O O O Bi Bi Bi O Ge O O O O O Bi Bi Bi O O O Bi Bi O O O O Bi Bi O O O O Bi Bi O O O Bi Bi Bi O Ge O O O O O Bi Bi Bi O O O Bi Bi O O O O Bi Si Si Si Si Si Si Si Si Si Si Si Si Si Si Si Si H Si Si Si Si Si Si Si Si Si Si Si Si Si Si Si Si H Si Si Si Si Si Si Si Si Si Si Si Si Si Si Si Si H Si Si Si Si Si Si Si Si Si Si Si Si Si Si Si Si H Si Si Si Si Si Si Si Si Si Si Si Si Si Si Si Si H Si Si Si Si Si Si Si Si Si Si Si Si Si Si Si Si H Si Si Si Si Si Si Si Si Si Si Si Si Si Si Si Si H Si Si Si Si Si Si Si Si Si Si Si Si Si Si Si Si H Si Si Si Si Si Si Si Si Si Si Si Si Si Si Si Si H Si Si Si Si Si Si Si Si Si Si Si Si Si Si Si Si H Si Si Si Si Si Si Si Si Si Si Si Si Si Si Si Si H", "substrate_atoms": 198, "positions_from_the_learned_potential_A": [[-7.69, 12.15, 6.84], [-7.1, 14.34, 7.14], [2.21, 4.74, 7.45], [-1.0, 3.81, 7.54], [2.11, 8.01, 7.68], [-5.06, 13.93, 7.98], [-8.72, 8.46, 8.04], [-8.19, 10.46, 8.19], [-6.43, 12.4, 8.63], [-10.96, 9.15, 8.8], [2.96, 6.45, 8.67], [0.62, 3.51, 8.78], [-5.6, 10.36, 9.14], [0.5, 5.67, 9.31], [-11.63, 8.31, 10.17], [-4.63, 8.33, 10.2], [-2.38, 6.57, 10.07], [-8.31, 8.29, 10.14], [-1.13, 3.2, 10.24], [-6.59, 10.64, 11.01], [0.08, 6.32, 11.23], [-8.7, 10.12, 11.32], [-6.79, 13.19, 11.55], [-11.04, 9.0, 11.68], [2.17, 6.31, 11.84], [0.75, 4.04, 12.06], [-0.93, 2.83, 12.36], [3.04, 8.07, 12.58], [-5.07, 12.91, 12.72], [-8.16, 8.83, 12.89], [-7.99, 11.99, 12.95], [-6.98, 14.9, 12.99], [-2.16, 7.54, 13.72], [1.99, 4.6, 13.8], [1.78, 2.51, 14.54], [-3.55, 8.85, 14.57], [2.29, 7.63, 14.63], [-0.74, 3.65, 14.8], [-8.0, 9.68, 14.94], [-5.78, 12.45, 15.16], [-5.24, 14.44, 15.48], [-9.38, 8.29, 15.66], [-8.17, 13.22, 15.89], [0.12, 2.15, 15.98], [3.67, 7.55, 16.19], [0.12, 6.29, 16.3], [-5.24, 9.75, 16.48], [-8.76, 12.39, 17.34], [1.15, 4.13, 17.34], [-8.17, 10.71, 17.34], [-5.33, 12.39, 17.34], [1.78, 7.36, 17.34], [-0.74, 6.56, 18.19], [-5.78, 10.47, 18.37], [-5.78, 14.24, 18.48], [-9.69, 9.09, 18.7], [3.51, 4.96, 18.78], [-0.74, 2.17, 19.02], [3.69, 8.13, 19.19], [1.99, 6.96, 19.51], [0.12, 3.94, 19.73], [-7.99, 8.78, 19.87], [-5.24, 12.96, 20.04], [-2.15, 7.86, 20.1], [1.78, 2.51, 20.14], [-8.0, 11.66, 20.87], [-3.85, 8.73, 20.95], [-6.98, 14.9, 21.69], [2.29, 4.72, 21.73], [-0.63, 3.5, 21.78], [2.18, 7.78, 21.95], [-5.08, 13.81, 22.09], [-8.7, 8.32, 22.31], [-8.15, 10.3, 22.61], [-6.53, 12.48, 22.79], [-11.13, 8.96, 23.02], [3.05, 6.23, 23.1], [0.8, 3.4, 23.33], [-5.76, 10.47, 23.38], [0.5, 5.57, 23.67], [-11.53, 8.17, 24.52], [-4.67, 8.37, 24.29], [-5.11, 14.75, 24.55], [0.44, 8.31, 24.49], [-4.23, 11.74, 24.45], [-6.69, 10.69, 25.28], [-0.1, 6.47, 25.48], [-8.79, 9.72, 26.24], [-5.81, 12.39, 26.18], [-10.87, 8.94, 25.95], [2.17, 6.56, 26.14], [1.21, 3.79, 26.01], [-0.6, 2.81, 26.62], [3.25, 8.3, 26.72], [-3.59, 13.16, 28.03], [-7.71, 8.04, 26.95], [-6.6, 11.29, 27.98], [4.33, 6.72, 27.96], [2.68, 4.79, 27.23], [-4.77, 3.89, 6.84], [-4.18, 6.09, 7.14], [-6.55, 4.74, 7.45], [-3.92, 12.06, 7.54], [-6.65, 8.01, 7.68], [-2.14, 5.68, 7.98], [0.04, 8.46, 8.04], [0.57, 10.46, 8.19], [-3.51, 4.15, 8.63], [-2.21, 9.15, 8.8], [-5.8, 6.45, 8.67], [-2.3, 11.77, 8.78], [-2.68, 2.1, 9.14], [-2.42, 13.93, 9.31], [-2.88, 8.31, 10.17], [4.12, 8.33, 10.2], [-5.3, 14.83, 10.07], [0.44, 8.29, 10.14], [-4.05, 11.46, 10.24], [2.17, 10.64, 11.01], [-8.68, 6.32, 11.23], [0.05, 10.12, 11.32], [-3.87, 4.93, 11.55], [-2.29, 9.0, 11.68], [-6.58, 6.31, 11.84], [-2.17, 12.3, 12.06], [-3.85, 11.08, 12.36], [-5.72, 8.07, 12.58], [-2.15, 4.65, 12.72], [0.59, 8.83, 12.89], [-5.07, 3.74, 12.95], [-4.06, 6.64, 12.99], [-5.08, 15.79, 13.72], [-0.93, 12.86, 13.8], [-1.14, 10.77, 14.54], [-0.63, 0.59, 14.57], [-6.47, 7.63, 14.63], [-3.65, 11.91, 14.8], [0.76, 9.68, 14.94], [-2.86, 4.19, 15.16], [-2.33, 6.19, 15.48], [-0.63, 8.29, 15.66], [-5.25, 4.96, 15.89], [-2.8, 10.41, 15.98], [-5.08, 7.55, 16.19], [-8.64, 6.29, 16.3], [3.51, 9.75, 16.48], [-5.84, 4.13, 17.34], [-1.77, 12.39, 17.34], [0.59, 10.71, 17.34], [-2.41, 4.13, 17.34], [-6.98, 7.36, 17.34], [-3.65, 14.82, 18.19], [-2.86, 2.21, 18.37], [-2.86, 5.98, 18.48], [-0.93, 9.09, 18.7], [-5.25, 4.96, 18.78], [-3.65, 10.43, 19.02], [-5.07, 8.13, 19.19], [-6.77, 6.96, 19.51], [-2.8, 12.2, 19.73], [0.77, 8.78, 19.87], [-2.33, 4.71, 20.04], [-10.91, 7.86, 20.1], [-1.14, 10.77, 20.14], [0.76, 11.66, 20.87], [4.91, 8.73, 20.95], [-4.06, 6.64, 21.69], [-6.47, 4.72, 21.73], [-3.55, 11.76, 21.78], [-6.57, 7.78, 21.95], [-2.16, 5.55, 22.09], [0.06, 8.32, 22.31], [0.65, 10.31, 22.63], [-3.48, 4.16, 22.97], [-2.28, 9.22, 23.02], [-5.68, 6.3, 23.14], [-2.22, 11.72, 23.39], [-2.83, 2.14, 23.45], [-2.23, 13.94, 23.68], [-2.93, 8.38, 24.43], [4.23, 8.1, 24.73], [-2.25, 6.75, 24.46], [-8.54, 8.29, 24.51], [-1.04, 2.99, 24.5], [2.34, 10.29, 25.46], [-8.9, 6.4, 25.46], [0.25, 10.09, 26.08], [-3.43, 5.14, 26.12], [-2.39, 9.12, 25.95], [-5.54, 6.31, 26.26], [-1.7, 11.76, 26.33], [-3.38, 10.71, 27.1], [-5.62, 8.21, 27.13], [-1.46, 4.67, 26.84], [0.92, 8.69, 27.77], [-4.91, 3.75, 27.03], [-3.18, 6.43, 27.87], [-6.63, 4.94, 27.64], [-4.23, 11.89, 52.14], [-5.68, 13.61, 51.41], [-5.68, 13.61, 49.06], [-3.41, 13.83, 48.3], [-3.42, 13.82, 45.95], [-4.34, 11.79, 45.19], [-4.31, 11.82, 42.84], [-5.75, 13.54, 42.07], [-5.72, 13.57, 39.72], [-3.45, 13.8, 38.96], [-3.42, 13.82, 36.6], [-4.34, 11.79, 35.84], [-4.39, 11.79, 33.53], [-5.82, 13.52, 32.76], [-5.8, 13.48, 30.42], [-3.57, 13.63, 29.59], [-4.22, 11.9, 53.64], [-4.76, 15.64, 52.14], [-0.37, 0.85, 51.41], [-0.37, 0.85, 49.06], [-9.78, 9.33, 48.3], [-9.79, 9.31, 45.95], [-4.87, 15.55, 45.19], [-4.84, 15.57, 42.84], [-0.44, 0.78, 42.07], [-0.42, 0.81, 39.72], [-9.82, 9.29, 38.96], [-9.79, 9.31, 36.6], [-4.87, 15.55, 35.84], [-4.87, 15.54, 33.48], [-0.47, 0.74, 32.66], [-0.42, 0.76, 30.28], [-9.86, 9.3, 29.34], [-4.75, 15.66, 53.64], [-7.42, 9.64, 52.14], [-8.87, 11.36, 51.41], [-8.86, 11.36, 49.06], [-6.59, 11.58, 48.3], [-6.61, 11.56, 45.95], [-7.52, 9.54, 45.19], [-7.49, 9.56, 42.84], [-8.94, 11.29, 42.07], [-8.91, 11.31, 39.72], [-6.64, 11.54, 38.96], [-6.61, 11.56, 36.6], [-7.52, 9.54, 35.84], [-7.55, 9.5, 33.48], [-8.98, 11.25, 32.73], [-8.96, 11.21, 30.39], [-6.67, 11.43, 29.62], [-7.41, 9.65, 53.64], [3.2, 8.89, 52.14], [1.75, 10.61, 51.41], [1.75, 10.61, 49.06], [-1.82, 2.57, 48.3], [-1.83, 2.56, 45.95], [3.1, 8.79, 45.19], [3.12, 8.81, 42.84], [1.68, 10.54, 42.07], [1.71, 10.56, 39.72], [-1.86, 2.54, 38.96], [-1.83, 2.56, 36.6], [3.1, 8.79, 35.84], [3.11, 8.78, 33.48], [1.64, 10.49, 32.74], [1.68, 10.49, 30.38], [-1.94, 2.41, 29.52], [3.21, 8.9, 53.64], [0.54, 2.88, 52.14], [-0.9, 4.61, 51.41], [-0.9, 4.6, 49.06], [1.37, 4.82, 48.3], [1.35, 4.81, 45.95], [0.44, 2.79, 45.19], [0.47, 2.81, 42.84], [-0.97, 4.54, 42.07], [-0.95, 4.56, 39.72], [1.33, 4.79, 38.96], [1.35, 4.81, 36.6], [0.44, 2.79, 35.84], [0.41, 2.79, 33.44], [-1.01, 4.52, 32.58], [-1.07, 4.51, 30.14], [1.33, 4.76, 29.63], [0.55, 2.9, 53.64], [-7.95, 13.39, 52.14], [2.28, 6.86, 51.41], [2.28, 6.85, 49.06], [4.55, 7.08, 48.3], [4.54, 7.06, 45.95], [-8.05, 13.29, 45.19], [-8.02, 13.32, 42.84], [2.21, 6.79, 42.07], [2.24, 6.81, 39.72], [4.51, 7.04, 38.96], [4.54, 7.06, 36.6], [-8.05, 13.29, 35.84], [-8.09, 13.3, 33.48], [2.15, 6.78, 32.72], [2.18, 6.82, 30.37], [4.47, 6.95, 29.6], [-7.94, 13.41, 53.64], [-0.52, 10.39, 52.14], [-1.97, 12.11, 51.41], [-1.96, 12.11, 49.06], [-5.53, 4.07, 48.3], [-5.55, 4.06, 45.95], [-0.62, 10.29, 45.19], [-0.59, 10.31, 42.84], [-2.04, 12.04, 42.07], [-2.01, 12.07, 39.72], [-5.57, 4.04, 38.96], [-5.55, 4.06, 36.6], [-0.62, 10.29, 35.84], [-0.63, 10.25, 33.49], [-2.1, 12.0, 32.9], [-2.13, 12.02, 30.61], [0.14, 12.21, 30.02], [-0.51, 10.4, 53.64], [-3.17, 4.38, 52.14], [-4.62, 6.11, 51.41], [-4.62, 6.1, 49.06], [-2.35, 6.33, 48.3], [-2.36, 6.31, 45.95], [-3.27, 4.29, 45.19], [-3.25, 4.31, 42.84], [-4.69, 6.04, 42.07], [-4.66, 6.06, 39.72], [-2.39, 6.29, 38.96], [-2.36, 6.31, 36.6], [-3.27, 4.29, 35.84], [-3.26, 4.26, 33.48], [-4.72, 6.0, 32.84], [-4.72, 6.0, 30.53], [-2.62, 6.25, 29.4], [-3.16, 4.4, 53.64], [0.01, 6.64, 52.14], [-1.44, 8.36, 51.41], [-1.43, 8.36, 49.06], [0.84, 8.58, 48.3], [0.82, 8.56, 45.95], [-0.09, 6.54, 45.19], [-0.06, 6.56, 42.84], [-1.51, 8.29, 42.07], [-1.48, 8.31, 39.72], [0.8, 8.54, 38.96], [0.82, 8.56, 36.6], [-0.09, 6.54, 35.84], [-0.11, 6.52, 33.46], [-1.53, 8.24, 32.63], [-1.53, 8.21, 30.22], [0.76, 8.55, 29.43], [0.02, 6.65, 53.64], [-6.89, 5.88, 52.14], [-8.34, 7.61, 51.41], [-8.33, 7.6, 49.06], [-6.06, 7.83, 48.3], [-6.08, 7.81, 45.95], [-6.99, 5.79, 45.19], [-6.96, 5.81, 42.84], [-8.41, 7.54, 42.07], [-8.38, 7.56, 39.72], [-6.11, 7.79, 38.96], [-6.08, 7.81, 36.6], [-6.99, 5.79, 35.84], [-7.02, 5.8, 33.51], [-8.47, 7.49, 32.63], [-8.5, 7.52, 30.23], [-6.15, 7.68, 29.74], [-6.88, 5.9, 53.64], [-3.7, 8.14, 52.14], [-5.15, 9.86, 51.41], [-5.15, 9.86, 49.06], [-2.88, 10.08, 48.3], [-2.89, 10.06, 45.95], [-3.81, 8.04, 45.19], [-3.78, 8.06, 42.84], [-5.22, 9.79, 42.07], [-5.19, 9.81, 39.72], [-2.92, 10.04, 38.96], [-2.89, 10.06, 36.6], [-3.81, 8.04, 35.84], [-3.79, 8.04, 33.5], [-5.27, 9.75, 32.79], [-5.24, 9.73, 30.47], [-2.96, 10.02, 29.73], [-3.69, 8.15, 53.64]], "relaxed_positions_A": [[-7.69, 12.15, 6.84], [-7.1, 14.34, 7.14], [2.21, 4.74, 7.45], [-1.0, 3.81, 7.54], [2.11, 8.01, 7.68], [-5.06, 13.93, 7.98], [-8.72, 8.46, 8.04], [-8.19, 10.46, 8.19], [-6.43, 12.4, 8.63], [-10.96, 9.15, 8.8], [2.96, 6.45, 8.67], [0.62, 3.51, 8.78], [-5.6, 10.36, 9.14], [0.5, 5.67, 9.31], [-11.63, 8.31, 10.17], [-4.63, 8.33, 10.2], [-2.38, 6.57, 10.07], [-8.31, 8.29, 10.14], [-1.13, 3.2, 10.24], [-6.59, 10.64, 11.01], [0.08, 6.32, 11.23], [-8.7, 10.12, 11.32], [-6.79, 13.19, 11.55], [-11.04, 9.0, 11.68], [2.17, 6.31, 11.84], [0.75, 4.04, 12.06], [-0.93, 2.83, 12.36], [3.04, 8.07, 12.58], [-5.07, 12.91, 12.72], [-8.16, 8.83, 12.89], [-7.99, 11.99, 12.95], [-6.98, 14.9, 12.99], [-2.16, 7.54, 13.72], [1.99, 4.6, 13.8], [1.78, 2.51, 14.54], [-3.55, 8.85, 14.57], [2.29, 7.63, 14.63], [-0.74, 3.65, 14.8], [-8.0, 9.68, 14.94], [-5.78, 12.45, 15.16], [-5.24, 14.44, 15.48], [-9.38, 8.29, 15.66], [-8.17, 13.22, 15.89], [0.12, 2.15, 15.98], [3.67, 7.55, 16.19], [0.12, 6.29, 16.3], [-5.24, 9.75, 16.48], [-8.76, 12.39, 17.34], [1.15, 4.13, 17.34], [-8.17, 10.71, 17.34], [-5.33, 12.39, 17.34], [1.78, 7.36, 17.34], [-0.74, 6.56, 18.19], [-5.78, 10.47, 18.37], [-5.78, 14.24, 18.48], [-9.69, 9.09, 18.7], [3.51, 4.96, 18.78], [-0.74, 2.17, 19.02], [3.69, 8.13, 19.19], [1.99, 6.96, 19.51], [0.12, 3.94, 19.73], [-7.99, 8.78, 19.87], [-5.24, 12.96, 20.04], [-2.15, 7.86, 20.1], [1.78, 2.51, 20.14], [-8.0, 11.66, 20.87], [-3.85, 8.73, 20.95], [-6.98, 14.9, 21.69], [2.29, 4.72, 21.73], [-0.63, 3.5, 21.78], [2.18, 7.78, 21.95], [-5.08, 13.81, 22.09], [-8.7, 8.32, 22.31], [-8.14, 10.3, 22.58], [-6.54, 12.48, 22.77], [-11.17, 8.99, 23.02], [3.04, 6.23, 23.1], [0.79, 3.42, 23.34], [-5.75, 10.47, 23.38], [0.52, 5.58, 23.66], [-11.55, 8.17, 24.52], [-4.67, 8.38, 24.25], [-5.14, 14.74, 24.49], [0.46, 8.29, 24.48], [-4.21, 11.74, 24.44], [-6.68, 10.69, 25.26], [-0.1, 6.47, 25.47], [-8.86, 9.71, 26.3], [-5.82, 12.36, 26.19], [-10.91, 8.89, 25.97], [2.15, 6.57, 26.15], [1.14, 3.85, 26.01], [-0.66, 2.85, 26.62], [3.25, 8.28, 26.71], [-3.65, 13.11, 27.97], [-7.77, 8.02, 26.96], [-6.62, 11.22, 27.94], [4.36, 6.72, 27.89], [2.66, 4.78, 27.22], [-4.77, 3.89, 6.84], [-4.18, 6.09, 7.14], [-6.55, 4.74, 7.45], [-3.92, 12.06, 7.54], [-6.65, 8.01, 7.68], [-2.14, 5.68, 7.98], [0.04, 8.46, 8.04], [0.57, 10.46, 8.19], [-3.51, 4.15, 8.63], [-2.21, 9.15, 8.8], [-5.8, 6.45, 8.67], [-2.3, 11.77, 8.78], [-2.68, 2.1, 9.14], [-2.42, 13.93, 9.31], [-2.88, 8.31, 10.17], [4.12, 8.33, 10.2], [-5.3, 14.83, 10.07], [0.44, 8.29, 10.14], [-4.05, 11.46, 10.24], [2.17, 10.64, 11.01], [-8.68, 6.32, 11.23], [0.05, 10.12, 11.32], [-3.87, 4.93, 11.55], [-2.29, 9.0, 11.68], [-6.58, 6.31, 11.84], [-2.17, 12.3, 12.06], [-3.85, 11.08, 12.36], [-5.72, 8.07, 12.58], [-2.15, 4.65, 12.72], [0.59, 8.83, 12.89], [-5.07, 3.74, 12.95], [-4.06, 6.64, 12.99], [-5.08, 15.79, 13.72], [-0.93, 12.86, 13.8], [-1.14, 10.77, 14.54], [-0.63, 0.59, 14.57], [-6.47, 7.63, 14.63], [-3.65, 11.91, 14.8], [0.76, 9.68, 14.94], [-2.86, 4.19, 15.16], [-2.33, 6.19, 15.48], [-0.63, 8.29, 15.66], [-5.25, 4.96, 15.89], [-2.8, 10.41, 15.98], [-5.08, 7.55, 16.19], [-8.64, 6.29, 16.3], [3.51, 9.75, 16.48], [-5.84, 4.13, 17.34], [-1.77, 12.39, 17.34], [0.59, 10.71, 17.34], [-2.41, 4.13, 17.34], [-6.98, 7.36, 17.34], [-3.65, 14.82, 18.19], [-2.86, 2.21, 18.37], [-2.86, 5.98, 18.48], [-0.93, 9.09, 18.7], [-5.25, 4.96, 18.78], [-3.65, 10.43, 19.02], [-5.07, 8.13, 19.19], [-6.77, 6.96, 19.51], [-2.8, 12.2, 19.73], [0.77, 8.78, 19.87], [-2.33, 4.71, 20.04], [-10.91, 7.86, 20.1], [-1.14, 10.77, 20.14], [0.76, 11.66, 20.87], [4.91, 8.73, 20.95], [-4.06, 6.64, 21.69], [-6.47, 4.72, 21.73], [-3.55, 11.76, 21.78], [-6.57, 7.78, 21.95], [-2.16, 5.55, 22.09], [0.06, 8.32, 22.31], [0.66, 10.31, 22.61], [-3.49, 4.15, 22.93], [-2.27, 9.23, 23.01], [-5.69, 6.3, 23.15], [-2.22, 11.72, 23.39], [-2.82, 2.16, 23.45], [-2.23, 13.95, 23.66], [-2.93, 8.4, 24.42], [4.2, 8.12, 24.73], [-2.24, 6.76, 24.43], [-8.57, 8.29, 24.5], [-1.08, 3.08, 24.49], [2.35, 10.34, 25.45], [-8.92, 6.41, 25.43], [0.25, 10.13, 26.04], [-3.47, 5.15, 26.1], [-2.41, 9.14, 25.94], [-5.57, 6.31, 26.16], [-1.69, 11.74, 26.34], [-3.38, 10.73, 27.11], [-5.65, 8.21, 27.08], [-1.52, 4.68, 26.91], [0.86, 8.71, 27.71], [-4.92, 3.78, 27.02], [-3.27, 6.47, 27.84], [-6.66, 4.99, 27.63], [-4.24, 11.89, 52.1], [-5.69, 13.61, 51.37], [-5.69, 13.61, 49.02], [-3.42, 13.83, 48.26], [-3.43, 13.81, 45.91], [-4.35, 11.79, 45.15], [-4.32, 11.81, 42.79], [-5.76, 13.54, 42.03], [-5.73, 13.56, 39.68], [-3.46, 13.79, 38.91], [-3.43, 13.81, 36.56], [-4.35, 11.79, 35.8], [-4.4, 11.78, 33.49], [-5.83, 13.51, 32.71], [-5.82, 13.46, 30.37], [-3.6, 13.61, 29.54], [-4.23, 11.9, 53.6], [-4.77, 15.64, 52.1], [-0.38, 0.85, 51.37], [-0.38, 0.84, 49.02], [-9.79, 9.32, 48.26], [-9.8, 9.31, 45.91], [-4.88, 15.54, 45.15], [-4.85, 15.56, 42.79], [-0.45, 0.78, 42.03], [-0.42, 0.8, 39.68], [-9.83, 9.29, 38.91], [-9.8, 9.31, 36.56], [-4.88, 15.54, 35.8], [-4.88, 15.53, 33.43], [-0.46, 0.74, 32.61], [-0.41, 0.75, 30.21], [-9.85, 9.31, 29.27], [-4.76, 15.65, 53.6], [-7.43, 9.63, 52.1], [-8.88, 11.36, 51.37], [-8.87, 11.35, 49.02], [-6.6, 11.58, 48.26], [-6.62, 11.56, 45.91], [-7.53, 9.54, 45.15], [-7.5, 9.56, 42.79], [-8.95, 11.29, 42.03], [-8.92, 11.31, 39.68], [-6.65, 11.54, 38.91], [-6.62, 11.56, 36.56], [-7.53, 9.54, 35.8], [-7.56, 9.49, 33.43], [-8.98, 11.25, 32.68], [-8.97, 11.21, 30.34], [-6.68, 11.41, 29.58], [-7.42, 9.65, 53.6], [3.19, 8.88, 52.1], [1.74, 10.61, 51.37], [1.74, 10.6, 49.02], [-1.83, 2.57, 48.26], [-1.84, 2.55, 45.91], [3.09, 8.79, 45.15], [3.11, 8.81, 42.79], [1.67, 10.54, 42.03], [1.7, 10.56, 39.68], [-1.87, 2.53, 38.91], [-1.84, 2.55, 36.56], [3.09, 8.79, 35.8], [3.11, 8.78, 33.44], [1.64, 10.49, 32.7], [1.68, 10.47, 30.34], [-1.94, 2.4, 29.51], [3.2, 8.9, 53.6], [0.53, 2.88, 52.1], [-0.91, 4.6, 51.37], [-0.91, 4.6, 49.02], [1.36, 4.82, 48.26], [1.34, 4.81, 45.91], [0.43, 2.78, 45.15], [0.46, 2.8, 42.79], [-0.98, 4.53, 42.03], [-0.96, 4.55, 39.68], [1.32, 4.78, 38.91], [1.34, 4.81, 36.56], [0.43, 2.78, 35.8], [0.41, 2.78, 33.4], [-1.01, 4.51, 32.53], [-1.1, 4.52, 30.08], [1.3, 4.76, 29.62], [0.54, 2.89, 53.6], [-7.96, 13.39, 52.1], [2.27, 6.85, 51.37], [2.27, 6.85, 49.02], [4.54, 7.07, 48.26], [4.53, 7.06, 45.91], [-8.06, 13.29, 45.15], [-8.03, 13.31, 42.79], [2.2, 6.79, 42.03], [2.23, 6.81, 39.68], [4.5, 7.04, 38.91], [4.53, 7.06, 36.56], [-8.06, 13.29, 35.8], [-8.1, 13.29, 33.44], [2.15, 6.79, 32.67], [2.18, 6.83, 30.3], [4.48, 6.94, 29.54], [-7.95, 13.4, 53.6], [-0.53, 10.38, 52.1], [-1.98, 12.11, 51.37], [-1.97, 12.1, 49.02], [-5.54, 4.07, 48.26], [-5.56, 4.05, 45.91], [-0.63, 10.29, 45.15], [-0.6, 10.31, 42.79], [-2.05, 12.04, 42.03], [-2.02, 12.06, 39.68], [-5.58, 4.03, 38.91], [-5.56, 4.05, 36.56], [-0.63, 10.29, 35.8], [-0.63, 10.24, 33.44], [-2.11, 11.99, 32.86], [-2.13, 12.02, 30.56], [0.15, 12.19, 29.97], [-0.52, 10.4, 53.6], [-3.18, 4.38, 52.1], [-4.63, 6.1, 51.37], [-4.63, 6.1, 49.02], [-2.36, 6.32, 48.26], [-2.37, 6.31, 45.91], [-3.28, 4.28, 45.15], [-3.26, 4.3, 42.79], [-4.7, 6.03, 42.03], [-4.67, 6.06, 39.68], [-2.4, 6.28, 38.91], [-2.37, 6.31, 36.56], [-3.28, 4.28, 35.8], [-3.26, 4.27, 33.43], [-4.73, 6.0, 32.81], [-4.74, 5.99, 30.51], [-2.66, 6.25, 29.36], [-3.17, 4.39, 53.6], [0.0, 6.63, 52.1], [-1.44, 8.35, 51.37], [-1.44, 8.35, 49.02], [0.83, 8.57, 48.26], [0.81, 8.56, 45.91], [-0.1, 6.54, 45.15], [-0.07, 6.56, 42.79], [-1.51, 8.29, 42.03], [-1.49, 8.31, 39.68], [0.79, 8.54, 38.91], [0.81, 8.56, 36.56], [-0.1, 6.54, 35.8], [-0.11, 6.51, 33.42], [-1.53, 8.23, 32.59], [-1.52, 8.18, 30.17], [0.74, 8.55, 29.38], [0.01, 6.65, 53.6], [-6.9, 5.88, 52.1], [-8.35, 7.6, 51.37], [-8.34, 7.6, 49.02], [-6.07, 7.82, 48.26], [-6.09, 7.81, 45.91], [-7.0, 5.78, 45.15], [-6.97, 5.81, 42.79], [-8.41, 7.54, 42.03], [-8.39, 7.56, 39.68], [-6.11, 7.79, 38.91], [-6.09, 7.81, 36.56], [-7.0, 5.78, 35.8], [-7.03, 5.8, 33.46], [-8.48, 7.48, 32.57], [-8.52, 7.5, 30.15], [-6.17, 7.67, 29.7], [-6.89, 5.9, 53.6], [-3.71, 8.13, 52.1], [-5.16, 9.86, 51.37], [-5.16, 9.85, 49.02], [-2.89, 10.07, 48.26], [-2.9, 10.06, 45.91], [-3.81, 8.04, 45.15], [-3.79, 8.06, 42.79], [-5.23, 9.79, 42.03], [-5.2, 9.81, 39.68], [-2.93, 10.04, 38.91], [-2.9, 10.06, 36.56], [-3.81, 8.04, 35.8], [-3.79, 8.03, 33.46], [-5.27, 9.74, 32.76], [-5.26, 9.71, 30.42], [-2.95, 9.99, 29.74], [-3.7, 8.15, 53.6]], "largest_force_eV_per_A": 0.066}, "notes_on_the_results": {"warnings": ["Bi₁₂GeO₂₀'s bare levels, and so the dipole, are those of its partly filled plane, and may be far from a real surface's. So may the line-up, where the crystals hardly bond.", "Alone, the slab of Si has states deep in its gap, as a face that isn't fully reconstructed does. Its bare levels, the dipole and the work may therefore be far from a real surface's, and so may the line-up where the crystals hardly bond.", "The joined cell has next to no gap in r²SCAN, so the offsets depend on how the states there are filled.", "The joined cell has rearranged, moving an atom of O in Bi₁₂GeO₂₀ by 1.7 Å, and another search could end elsewhere.", "The crystals have begun to react or mix, and the values include that. These atoms have lost at least half of their shortest bonds to their own crystal, and are bonded to the other: 3 O of Bi₁₂GeO₂₀ (from Bi to Si).", "The comparison with measurements had no search of the whole zone, and took every spin–orbit shift from r²SCAN, so it doesn't test how the edges of Bi₁₂GeO₂₀ are found here."], "why_null": "Values of bare_ionisation_energy_eV, bare_electron_affinity_eV, work_of_separation_J_per_m2 and interface_dipole_eV that aren't known to be sound are left out."}, "run_times": ["structure search with the learned potential PET-MAD and D3 (385 atoms): 1,803 s on 16 vCPUs (AMD EPYC).", "r²SCAN+rVV10 potentials and edges of a bulk crystal in our DFT code, 2 runs (2 to 33 atoms): 5 to 10 s each on 16 vCPUs (AMD EPYC, Intel Xeon).", "HSE06 band edges of a bulk crystal in our DFT code (33 atoms): 19 s on 60 vCPUs (AMD EPYC).", "HSE06 band edges of a bulk crystal in our DFT code (2 atoms): 6 s on 16 vCPUs (Intel Xeon).", "r²SCAN+rVV10 relaxation of a slab in our DFT code (385 atoms): 1,577 s on 60 vCPUs (Intel Xeon).", "r²SCAN+rVV10 single point of a slab in our DFT code (385 atoms): 426 s on 60 vCPUs (Intel Xeon).", "r²SCAN+rVV10 relaxation of a slab in our DFT code, 2 runs (187 to 198 atoms): 206 to 417 s each on 16 vCPUs (Intel Xeon).", "r²SCAN+rVV10 single point of a slab in our DFT code, 2 runs (187 to 198 atoms): 183 to 357 s each on 16 vCPUs (Intel Xeon).", "HSE06 band edges of Bi₁₂GeO₂₀, at listed points and over the zone, in our DFT code (33 atoms): 41 s on 16 vCPUs (AMD EPYC).", "HSE06 band edges of Bi₁₂GeO₂₀ over the zone, without and with spin–orbit coupling, each started from r²SCAN, in our DFT code (33 atoms): 782 s on 16 vCPUs (Intel Xeon).", "HSE06 band edges of Si, at listed points and over the zone, in our DFT code (2 atoms): 7 s on 16 vCPUs (AMD EPYC)."]}